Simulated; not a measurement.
{"title": "Ordered monolayers of R–COOH (R = 12,12,12-trifluorododecyl) on bare α-Al₂O₃(0001)", "method": "Plane-wave PAW DFT in VASP 6.6.1, at 0 K with no vibrations. rev-vdW-DF2 relaxed the structures, and r²SCAN+rVV10, optB88-vdW and BEEF-vdW are single points on those. The three vdW-DFs use VASP's recommended PAW datasets at 500 eV, and r²SCAN+rVV10 harder ones at 600 eV. The single points have real-space projectors, a dipole correction and on a metal a finer mesh of k-points than the relaxations. Smearing is Gaussian, of 0.15 eV on a metal and otherwise 0.03, and energies are extrapolated to none. At each density, rigid molecules with extended chains were packed from random starts, the learned potential PET-MAD-S with D3 relaxed and varied the best of those, and DFT relaxed the lowest few. The free molecule is the lowest of up to four conformers, with its chain extended. A second search on the potential began from the lowest arrangements of the heads and their protons that it had found with ethyl tails. Where a layer seemed to lie too high it had a further start, which was built from a like layer with another tail or on a like face, or came from a longer search on the potential.", "known_errors": "This kind of calculation missed our marks against measured monolayers, each of which was compared at its measured density, or else at the one with the lowest energy per molecule. For 33 layers the change of work function was off by 0.5 to 0.6 eV (69 to 87%, by the functional), mostly too negative, which is about as poor as guessing one value. Only 8 of those were measured from a clean face, and there rev-vdW-DF2 was off by 0.4 eV (56%). The tilts of 22 were off by 23° (109%), mostly too large. The thicknesses of 13 were off by 18%, and the densities of 18 by 19%, both mostly too small. The energies are unchecked. A second, harder search of 55 random layers found a packing over 0.1 eV lower for 3 of them, by up to 0.3 eV (16%). It moved their changes of work function, which depend strongly on the packing, by about 0.14 eV (12%) on average, and by up to 1.6 eV. Finer k-points moved 16 layers' energies by at most 0.02 eV (0.3% on average). The layer is a perfect crystal with at most three molecules in its cell, on a flat face. So small a cell can space the heads unevenly, which overstates a layer's crowding. A real layer has disordered chains, domains and pinholes, and may rebuild the face, as thiolates do on Cu, Ag and Au by binding adatoms. The search started from the stated form of the head, with acidic protons free to move, so another form may be lower. No barrier to forming the layer, or to its falling apart, was calculated. The energies leave out the entropy that a gas loses on binding, and any solvent, so they don't by themselves say which density forms. ", "face": {"name": "bare α-Al₂O₃(0001)", "made": "The slab was cut from the bulk crystal, with 4 Al–O₃–Al layers, of which the lowest is held. Its back is bare and relaxed. It keeps the lattice constants of r²SCAN+rVV10, and was relaxed again in each layer's own cell."}, "molecule": {"formula": "C₁₃H₂₃F₃O₂", "smiles": "OC(=O)CCCCCCCCCCCC(F)(F)F", "R": "12,12,12-trifluorododecyl"}, "equation": "R–COOH → RCOO* + H*", "notation": "* marks what is on the face, and a negative energy is downhill from the clean face and the gas. The H* is on one of the face's anions. A tilt is from the face's normal, and the thickness runs from the clean face's highest atom to each molecule's highest, both other than H, and is averaged over the cell's molecules. The change of work function is that of the vacuum level over the face, against that under the slab. It leaves out band bending.", "layers": [{"molecules_per_nm²": 3.83, "area_per_molecule_Å²": 26.1, "molecules_in_the_cell": 3, "k_points": "2×2", "energy_of_the_equation_per_molecule_eV": {"rev-vdW-DF2": -3.34, "r²SCAN+rVV10": -3.46, "optB88-vdW": -3.86, "BEEF-vdW": -3.05}, "energy_per_area_in_rev-vdW-DF2_eV_per_nm²": -12.8, "tilt_of_each_tail_degrees": [48, 45, 46], "thickness_Å": 14.9, "gauche_bonds_within_the_cell's_tails": 0, "each_molecule's_bonds_to_the_face_Å": ["O–Al 1.80", "O–Al 1.81", "O–Al 1.82"], "packings_relaxed_with_the_potential": 478, "DFT's_other_packings_above_it_eV_per_molecule": [0.14, 0.15], "notes_on_the_results": {"doubts": ["One of the face's Al has moved by 0.8 Å under the layer, and the values include that change of the face."]}}, {"molecules_per_nm²": 3.41, "area_per_molecule_Å²": 29.3, "molecules_in_the_cell": 2, "k_points": "2×4", "energy_of_the_equation_per_molecule_eV": {"rev-vdW-DF2": -3.3, "r²SCAN+rVV10": -3.4, "optB88-vdW": -3.85, "BEEF-vdW": -3.11}, "energy_per_area_in_rev-vdW-DF2_eV_per_nm²": -11.2, "tilt_of_each_tail_degrees": [52, 52], "thickness_Å": 13.6, "gauche_bonds_within_the_cell's_tails": 0, "each_molecule's_bonds_to_the_face_Å": ["O–Al 1.86, O–Al 1.87", "O–Al 1.82"], "packings_relaxed_with_the_potential": 476, "DFT's_other_packings_above_it_eV_per_molecule": [0.16, 0.23]}, {"molecules_per_nm²": 2.56, "area_per_molecule_Å²": 39.1, "molecules_in_the_cell": 1, "k_points": "2×4", "energy_of_the_equation_per_molecule_eV": {"rev-vdW-DF2": -3.09, "r²SCAN+rVV10": -3.12, "optB88-vdW": -3.65, "BEEF-vdW": -3.0}, "energy_per_area_in_rev-vdW-DF2_eV_per_nm²": -7.9, "tilt_of_each_tail_degrees": [60], "thickness_Å": 11.4, "gauche_bonds_within_the_cell's_tails": 0, "each_molecule's_bonds_to_the_face_Å": ["O–Al 1.87, O–Al 1.91"], "packings_relaxed_with_the_potential": 240, "DFT's_other_packings_above_it_eV_per_molecule": [0.0, 0.01, 0.05, 0.13]}], "between_the_densities": {"molecules_per_nm²_with_the_lowest_energy_per_molecule": {"rev-vdW-DF2": 3.83, "r²SCAN+rVV10": 3.83, "optB88-vdW": 3.83, "BEEF-vdW": 3.41}, "one_density_is_within_0.05_eV_of_the_lowest_in_every_method": false, "energy_of_each_added_molecule_eV": {"from 2.56 to 3.41 per nm²": {"rev-vdW-DF2": -3.9, "r²SCAN+rVV10": -4.2, "optB88-vdW": -4.5, "BEEF-vdW": -3.4}, "from 3.41 to 3.83 per nm²": {"rev-vdW-DF2": -3.7, "r²SCAN+rVV10": -4.0, "optB88-vdW": -3.9, "BEEF-vdW": -2.6}}, "note": "An added molecule's energy is a small difference between two layers, which magnifies their errors several times."}, "structure_of_one_layer": {"molecules_per_nm²": 3.83, "cell_Å": [[8.983, -3.112, 0.0], [-1.797, 9.335, 0.0], [0.0, 0.0, 42.0]], "atoms_Å": ["Al 0.00 0.00 1.00 held", "O 7.41 -2.52 1.14 held", "O 3.87 1.45 1.14 held", "O 1.30 1.07 1.14 held", "Al 0.90 2.59 2.00 held", "Al 2.70 0.53 2.30", "O 0.60 4.08 3.32", "O -0.22 1.65 3.29", "O 2.29 2.12 3.29", "Al -0.00 0.06 4.20", "Al 0.91 2.60 4.67", "O -0.62 3.25 5.49", "O 1.11 0.94 5.50", "O 5.82 6.70 5.49", "Al 2.72 0.61 6.54", "Al -0.07 0.05 6.84", "O 2.42 2.02 7.65", "O 6.04 -2.03 7.66", "O 8.62 -1.53 7.68", "Al 0.91 2.62 8.31", "Al -0.90 4.67 1.00 held", "O 6.51 2.15 1.14 held", "O 2.97 6.12 1.14 held", "O 0.40 5.74 1.14 held", "Al 0.00 7.26 2.00 held", "Al 1.80 5.18 2.30", "O -0.30 8.71 3.31", "O -1.10 6.28 3.31", "O 1.40 6.79 3.31", "Al -0.95 4.63 4.20", "Al -0.00 7.26 4.50", "O -1.40 7.80 5.68", "O 0.23 5.78 5.68", "O 6.72 2.05 5.50", "Al 1.86 5.12 6.55", "Al -0.90 4.58 6.83", "O 1.56 6.69 7.71", "O 5.12 2.64 7.65", "O 7.71 3.08 7.73", "Al -0.00 7.26 7.02", "Al 4.49 -1.56 1.00 held", "O 2.92 -0.97 1.14 held", "O 8.36 -0.10 1.14 held", "O 5.79 -0.49 1.14 held", "Al 5.39 1.04 2.00 held", "Al 7.19 -1.04 2.29", "O 5.11 2.48 3.29", "O 4.25 0.04 3.32", "O 6.77 0.55 3.29", "Al 4.55 -1.58 4.19", "Al 5.38 1.04 4.66", "O 3.85 1.66 5.48", "O 5.59 -0.61 5.48", "O 1.17 8.20 5.67", "Al 7.19 -1.04 6.59", "Al 4.57 -1.52 6.82", "O 6.90 0.45 7.66", "O 1.51 -0.44 7.72", "O 4.10 -0.01 7.66", "Al 5.37 1.02 8.29", "Al 3.59 3.11 1.00 held", "O 2.02 3.70 1.14 held", "O 7.46 4.57 1.14 held", "O 4.89 4.18 1.14 held", "Al 4.49 5.71 2.00 held", "Al 6.28 3.63 2.30", "O 4.23 7.14 3.29", "O 3.39 4.74 3.29", "O 5.93 5.22 3.32", "Al 3.59 3.11 4.21", "Al 4.49 5.69 4.67", "O 2.95 6.34 5.49", "O 4.72 4.06 5.48", "O 2.21 3.61 5.49", "Al 6.20 3.61 6.54", "Al 3.59 3.11 6.85", "O 6.03 5.11 7.68", "O 0.64 4.22 7.68", "O 3.24 4.67 7.67", "Al 4.51 5.69 8.31", "O 5.52 1.15 10.08", "C 6.33 1.97 10.69", "O 7.09 2.79 10.14", "C 6.31 1.85 12.20", "C 6.63 3.12 12.98", "C 8.11 3.41 13.24", "C 8.24 4.46 14.36", "C 9.65 4.77 14.84", "C 9.63 5.66 16.09", "C 11.01 6.05 16.62", "C 10.93 6.87 17.91", "C 12.29 7.33 18.43", "C 12.20 8.11 19.74", "C 13.58 8.58 20.21", "C 13.54 9.30 21.53", "F 13.19 8.49 22.56", "F 12.66 10.35 21.54", "F 14.77 9.84 21.84", "H 5.32 1.45 12.48", "H 7.04 1.06 12.44", "H 6.13 3.03 13.96", "H 6.17 3.99 12.47", "H 8.62 2.48 13.56", "H 8.62 3.75 12.32", "H 7.75 5.40 14.03", "H 7.65 4.10 15.23", "H 10.23 5.27 14.03", "H 10.19 3.83 15.06", "H 9.07 5.13 16.88", "H 9.06 6.58 15.87", "H 11.56 6.62 15.85", "H 11.61 5.14 16.80", "H 10.41 6.28 18.69", "H 10.29 7.76 17.73", "H 12.78 7.95 17.66", "H 12.94 6.44 18.57", "H 11.74 7.48 20.52", "H 11.54 8.98 19.60", "H 14.02 9.27 19.48", "H 14.26 7.73 20.33", "O 1.07 2.44 10.10", "C 1.53 1.36 10.68", "O 1.67 0.24 10.12", "C 1.90 1.47 12.14", "C 2.44 2.83 12.59", "C 2.98 2.75 14.02", "C 3.52 4.08 14.55", "C 4.24 3.95 15.90", "C 4.87 5.26 16.36", "C 5.65 5.17 17.66", "C 6.25 6.51 18.09", "C 6.96 6.47 19.43", "C 7.50 7.84 19.86", "C 8.05 7.81 21.29", "C 8.49 9.17 21.77", "F 7.45 10.07 21.80", "F 9.45 9.73 20.96", "F 9.01 9.14 23.03", "H 1.00 1.20 12.72", "H 2.64 0.67 12.34", "H 1.64 3.59 12.51", "H 3.24 3.15 11.91", "H 2.18 2.38 14.70", "H 3.78 1.99 14.06", "H 4.23 4.49 13.81", "H 2.70 4.81 14.64", "H 5.02 3.17 15.83", "H 3.52 3.59 16.67", "H 4.08 6.03 16.47", "H 5.54 5.63 15.56", "H 6.46 4.42 17.55", "H 4.99 4.79 18.47", "H 5.43 7.26 18.14", "H 6.94 6.87 17.30", "H 7.80 5.74 19.40", "H 6.26 6.10 20.20", "H 6.68 8.57 19.81", "H 8.28 8.18 19.16", "H 8.92 7.14 21.37", "H 7.29 7.45 21.99", "O 2.15 6.47 10.11", "C 3.27 6.40 10.66", "O 4.35 5.90 10.11", "C 3.39 6.94 12.07", "C 4.79 7.31 12.55", "C 4.71 8.05 13.89", "C 6.05 8.55 14.43", "C 5.90 9.49 15.62", "C 7.24 9.99 16.17", "C 7.09 10.95 17.35", "C 8.43 11.43 17.91", "C 8.28 12.33 19.14", "C 9.62 12.77 19.73", "C 9.43 13.56 21.03", "C 10.73 13.95 21.69", "F 11.56 14.65 20.84", "F 11.44 12.86 22.11", "F 10.53 14.74 22.78", "H 2.73 7.82 12.10", "H 2.92 6.20 12.74", "H 5.28 7.95 11.80", "H 5.42 6.41 12.64", "H 4.03 8.92 13.78", "H 4.23 7.40 14.65", "H 6.68 7.68 14.72", "H 6.60 9.06 13.62", "H 5.34 8.99 16.42", "H 5.28 10.36 15.31", "H 7.80 10.49 15.36", "H 7.85 9.13 16.49", "H 6.52 10.45 18.16", "H 6.48 11.83 17.04", "H 8.99 11.97 17.12", "H 9.04 10.55 18.19", "H 7.71 11.79 19.92", "H 7.68 13.22 18.88", "H 10.17 13.38 19.00", "H 10.24 11.88 19.94", "H 8.85 12.98 21.76", "H 8.87 14.50 20.84", "H 1.79 6.50 8.74", "H 7.42 3.00 8.74", "H 1.58 -0.14 8.74"]}, "run_times": ["rev-vdW-DF2 relaxation of a molecule in VASP, with the learned potential PET-MAD-S choosing the steps, 2 runs (41 atoms): 472 to 849 s each on 32 vCPUs (AMD EPYC).", "single points of a molecule in VASP, in rev-vdW-DF2, optB88-vdW, BEEF-vdW (41 atoms): 527 s on 32 vCPUs (AMD EPYC).", "single points of a molecule in VASP, in r²SCAN+rVV10 (41 atoms): 388 s on 32 vCPUs (Intel Xeon).", "search over packings with the learned potential PET-MAD-S and D3, 12 runs (82 to 203 atoms): 702 to 2,538 s each on 32 vCPUs (AMD EPYC, Intel Xeon).", "rev-vdW-DF2 relaxation in VASP, with the learned potential PET-MAD-S choosing the steps, 16 runs (60 to 203 atoms): 560 to 1,949 s each on 32 vCPUs (AMD EPYC, Intel Xeon).", "single points in VASP, in rev-vdW-DF2, optB88-vdW, BEEF-vdW, 5 runs (60 to 203 atoms): 637 to 1,749 s each on 32 vCPUs (AMD EPYC, Intel Xeon).", "single points in VASP, in r²SCAN+rVV10, 6 runs (40 to 203 atoms): 690 to 1,987 s each on 32 vCPUs (AMD EPYC, Intel Xeon).", "single points in VASP, in rev-vdW-DF2, with spin, 3 runs (81 to 203 atoms): 577 to 1,136 s each on 32 vCPUs (AMD EPYC, Intel Xeon).", "search over packings with the learned potential PET-MAD-S and D3, 7 runs (51 to 81 atoms): 198 to 692 s each on 16 vCPUs (AMD EPYC, Intel Xeon).", "rev-vdW-DF2 relaxation in VASP, with the learned potential PET-MAD-S choosing the steps, 2 runs (40 atoms): 859 to 1,141 s each on 16 vCPUs (AMD EPYC).", "single points in VASP, in rev-vdW-DF2, optB88-vdW, BEEF-vdW (40 atoms): 728 s on 16 vCPUs (AMD EPYC)."]}